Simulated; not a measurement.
{"title": "Diffusion of Ag through ordered TiTaN₂, as an interstitial", "series": ["Ag in conducting nitrides, between the sites", "Guests in ordered TiTaN₂, between the sites"], "method": "Plane-wave PAW DFT in our DFT code, in a neutral periodic cell of the ideal crystal, of fixed size, at 0 K, with no zero-point energy or spin–orbit coupling. The learned potential PET-OMat-S 1.0 proposed starting structures, and gives none of the values. r²SCAN relaxed them with quicker settings: a 2×2×2 k-mesh, a smearing of 0.2 eV, coarser grids, larger cores for a host's late metals, and plane waves that fade out around 390 eV. r²SCAN's energies are single points at those structures, on a 6×6×6 mesh (interpolated from a coarser one) with that cutoff at 510 eV and a search for lower electronic and magnetic states, and are extrapolated from a smearing of 0.1 eV to none. PBEsol, RPBE and optB86b-vdW gave single points on the coarse mesh, with spin only where r²SCAN has moments and with those structures stretched to each one's own lattice, and take r²SCAN's correction for the mesh. HSE06 did likewise at r²SCAN's lattice, for r²SCAN's lowest form and highest saddle alone, though a hybrid on so coarse a mesh is unreliable in a conductor. Tantalum has 13 valence electrons.", "search": "The potential found 25 forms and tried 70 paths between them. r²SCAN then made 23 relaxations, screened the saddles that could matter by single points, and made 9 climbing-image elastic bands, from bent starts. No saddle's vibrations were calculated. The search lets the guest push out a host atom that stays near, but adds no other defect to the ideal crystal. This is diffusion through the perfect lattice, while in a real film grain boundaries are often much faster.", "definitions": "The migration barrier is the highest saddle of the lowest path found on which the guest can travel without end, over the defect's lowest form. The highest saddle over the guest's own element is the solution energy plus the barrier. The guest comes from face-centred cubic Ag. A relaxation volume is by how much the defect would swell the crystal at a fixed shape (which the bulk modulus also assumes), and directions are on the conventional cell's three axes.", "known_errors": "Interstitials' barriers in compounds haven't been checked against measurements. In tests, a final mesh 1.6 times as dense moved 9 barriers by 0.01 eV on average (0.4% of their size, and 0.03 eV at most), and 21 vacancies' formation energies by 0.03 eV on average (1.4% of their size, and 0.13 eV at most). Cells of twice the size moved 14 barriers by 0.09 eV on average (3.0% of their size, and 0.39 eV at most), and 12 vacancies' formation energies by 0.07 eV on average (2.3% of their size, and 0.29 eV at most). VASP in our DFT code's place moved 7 barriers by 0.01 eV on average (0.3% of their size, and 0.02 eV at most), and 4 vacancies' formation energies by 0.01 eV on average (0.3% of their size, and 0.02 eV at most). The search can miss a lower path or form. Of 53 routes that a test searched again, twice as hard and with other potentials, 4 ended with a saddle or a resting form over 0.1 eV lower, and 2 with one that much higher, by up to 23% of the barrier. ", "host": {"name": "ordered TiTaN₂", "structure": "rock salt with its two metals in the γ-LiFeO₂ order, as a model of the random alloy", "space_group": "I4_1/amd (141)", "r²SCAN lattice constants, Å": [4.319, 4.319, 8.647], "r²SCAN bulk modulus, GPa": 322, "supercell": "128 sites, at least 12.22 Å from their images", "formation energy, eV per atom": {"r²SCAN": -1.5, "PBEsol": -1.53, "RPBE": -1.12, "optB86b-vdW": -1.53}, "r²SCAN mean Bader charges, e": {"Ti": 1.74, "Ta": 2.06, "N": -1.9}}, "values": {"migration barrier, eV": {"r²SCAN": 0.92, "PBEsol": 0.78, "RPBE": 0.89, "optB86b-vdW": 0.85, "HSE06": 1.3}, "solution energy, eV": {"r²SCAN": 11.0, "PBEsol": 11.43, "RPBE": 10.66, "optB86b-vdW": 11.12}, "highest saddle over the guest's own element, eV": {"r²SCAN": 11.92, "PBEsol": 12.22, "RPBE": 11.55, "optB86b-vdW": 11.97}, "directions": "That barrier is for travel along [1 0 0] or any equivalent.", "migration barrier in all three dimensions, eV": {"r²SCAN": 0.98, "PBEsol": 1.01, "RPBE": 1.05, "optB86b-vdW": 1.03}, "with the guest never resting on a host atom's site": {"lowest such form over the lowest of all, eV": {"r²SCAN": 0.13, "PBEsol": 0.07, "RPBE": 0.24, "optB86b-vdW": 0.14}, "migration barrier from that form, eV": {"r²SCAN": 0.78, "PBEsol": 0.71, "RPBE": 0.65, "optB86b-vdW": 0.71}}, "agreement": "r²SCAN, PBEsol, RPBE and optB86b-vdW put the migration barrier from 0.78 to 0.92 eV, a spread of 15% of r²SCAN's value."}, "rates": {"about": "Each is log₁₀ of a rate in s⁻¹, as ν exp(−E/kT) with that functional's energy. ν is 2.4 THz, the frequency in a sine-shaped well of the limiting hop's r²SCAN height, length and mass. That leaves out the entropy and the number of equivalent hops, which can add two or more decades, and an error of 0.1 eV is 0.75 decades at 400 °C.", "one interstitial's passages over the highest saddle": {"100 °C": {"r²SCAN": -0.0, "PBEsol": 1.8, "RPBE": 0.4, "optB86b-vdW": 0.8}, "400 °C": {"r²SCAN": 5.5, "PBEsol": 6.5, "RPBE": 5.7, "optB86b-vdW": 6.0}, "800 °C": {"r²SCAN": 8.1, "PBEsol": 8.7, "RPBE": 8.2, "optB86b-vdW": 8.4}}}, "the lowest form, in r²SCAN": {"form": "The guest is on a site of N, 0.08 Å from its centre. Empty or shared site: N (3.1 Å from the guest). An atom of N (2.0 Å from the guest) lies off the sites, 1.92 Å from an atom of Ti. An atom of N (4.1 Å from the guest) lies off the sites, 1.84 Å from an atom of Ti.", "guest's nearest atoms' distances, Å": {"N": [1.98], "Ta": [2.41, 2.49, 2.56], "Ti": [2.46, 2.47, 2.48]}, "guest's Bader charge, e": -0.62, "guest's Bader volume, Å³": 15.5, "guest's moment, μB": 0.0, "relaxation volume, Å³": 27.9, "atoms around the guest (x y z from it, Å)": "N 0.00 1.42 1.38; Ta -0.04 -2.40 -0.20; Ti 2.45 0.05 -0.15; Ti -2.46 0.12 -0.13; Ti -0.02 -0.15 2.48; Ta -0.02 0.04 -2.49; Ta 0.01 2.55 -0.26; N 2.13 -2.10 -0.06; N -2.20 0.04 2.05; N 2.19 0.01 2.06; N -0.01 -2.15 2.10; N -2.17 -2.09 -0.08; N 0.01 -2.06 -2.27; N 2.14 0.08 -2.22; N -2.16 0.06 -2.22; N 2.18 2.20 -0.10; N -2.17 2.23 -0.09; N -0.02 2.26 -2.31"}, "the highest saddle, in r²SCAN": {"on a hop in which": "the guest moves 2.16 Å and an atom of Ti moves 1.0 Å", "guest's nearest atoms' distances, Å": {"N": [1.96, 1.97, 2.5, 2.52], "Ti": [2.21], "Ta": [2.35]}, "guest's Bader charge, e": 0.27, "guest's Bader volume, Å³": 12.1, "guest's moment, μB": 0.0, "relaxation volume, Å³": 27.1, "atoms around the guest (x y z from it, Å)": "N 1.25 0.01 -1.51; N -1.51 0.01 1.27; Ti 1.59 0.02 1.55; Ta -1.64 0.01 -1.69; N 1.02 -2.05 1.00; N 1.03 2.07 1.00; N -1.23 -2.04 -1.25; N -1.23 2.06 -1.25; Ti 1.00 -2.25 -1.25; Ta -1.24 -2.25 1.01; Ti 0.99 2.27 -1.24; Ta -1.23 2.27 1.01; Ti -1.25 0.01 3.23; N 0.96 0.01 3.34"}, "path": {"about": "Energies here are r²SCAN's with the quicker settings, over form A, which is the lowest with the final ones. These hops can be repeated without end, and each round advances the guest by 2.16 Å along [1 0 0] on average.", "forms": {"A": {"energy, eV": 0.0, "form": "The guest is on a site of N, 0.08 Å from its centre. Empty or shared site: N (3.1 Å from the guest). An atom of N (2.0 Å from the guest) lies off the sites, 1.92 Å from an atom of Ti. An atom of N (4.1 Å from the guest) lies off the sites, 1.84 Å from an atom of Ti."}, "B": {"energy, eV": 0.1, "form": "The guest lies off the sites, 1.51 Å from the nearest. Empty or shared sites: Ti (1.5 Å from the guest), Ti (1.5 Å from the guest). An atom of Ti (2.2 Å from the guest) lies off the sites, 1.91 Å from an atom of N. An atom of Ti (2.2 Å from the guest) lies off the sites, 1.91 Å from an atom of N."}}, "hops": [{"from": "B", "to": "B", "in which": "the guest moves 2.16 Å and an atom of Ti moves 1.0 Å", "top, eV": 0.83}]}, "run_times": ["r²SCAN relaxation of the perfect supercell, in our DFT code (128 atoms): 82 s on 16 vCPUs (AMD EPYC).", "r²SCAN single points at the full cutoff, on the fine mesh with a search for lower electronic states, and on the coarse mesh, in our DFT code, 5 runs (128 to 129 atoms): 733 to 1,807 s each on 32 vCPUs (AMD EPYC, Intel Xeon).", "single points in PBEsol, RPBE, optB86b-vdW, in our DFT code, 2 runs (128 to 129 atoms): 118 to 1,114 s each on 8 vCPUs (AMD EPYC, Intel Xeon).", "relaxations of a reference crystal or molecule in each functional, in our DFT code, 10 runs (1 to 8 atoms): 5 to 110 s each on 8 vCPUs (AMD EPYC).", "a search for forms and paths with the learned potential PET-OMat-S 1.0, which only proposes structures (129 atoms): 879 s on 8 vCPUs (Intel Xeon).", "a stretch of the search for the lowest path, which is many r²SCAN relaxations and elastic bands, in our DFT code, 5 runs (129 atoms): 1,596 to 8,827 s each on 16 vCPUs (AMD EPYC, AMD EPYC 9755, Intel Xeon).", "single points in HSE06, in our DFT code (129 atoms): 64 s on one H100."]}